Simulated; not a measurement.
{"formula": "Cs2SnTe3O12", "space_group": "R-3m", "property": "orbital make-up of the electronic states", "method": {"name": "r²SCAN, with Löwdin's projections of the states", "program": "our DFT code", "known_error": "In our tests on 61 crystals, our DFT code and VASP agreed within 0.05 eV on a centre and 1 point on a share nine times in ten, but another choice of orbitals often changes a share by 10 to 60% of itself, and typically moves a centre by 0.1 eV, or by 0.3 for an early metal's d and 0.7 for a metal's p."}, "notes": ["Our DFT code projects the states on free atoms' orbitals, made orthogonal by Löwdin's method, and our own script averages over energy, so counts and shares are approximate.", "A shell's centre is the mean energy of the middle 80% of its filled states, over all its element's atoms, and its marks are the means around their 10% and 90% points. Its count includes its share of the bonds, so a formally empty shell has one too.", "What a shell has below the lowest energy that is counted, as in the 2s bands of N, O and F, is left out, so its count can be short.", "Energies are from the valence-band top, and states are counted down to −12 eV, or −17 for Cs 5p, Sn 5s and Te 5s. A shell may have gaps between its marks, so its centre is a mean and needn't be a level. Weight in a distant band can pull a mark far out, and the centre too.", "The shares of the highest filled and the lowest empty state are means over any states that are degenerate with them. Those within 0.3 eV can differ, since a flatter band nearby can outweigh that state.", "The rest of the states lies in shells that aren't named, such as most elements' outer s, or in no orbital, as between the atoms. Most metals' empty p shells aren't projected on, so their neighbours' counts and shares take in part of that weight.", "The empty d shell of Cs isn't projected on, so the other atoms' shares take in part of that weight.", "These states are calculated without spin–orbit coupling, which would split Cs 5p, Sn 5p and Te 5p.", "The remaining notes are on the crystal's structure and ground state.", "The gap of an oxide of Zn, Cd, In or tetravalent Sn in r²SCAN is often half the real one."], "values": {"filled_shells": {"Cs 5p": {"electrons_per_atom": 6.0, "centre_eV": -5.51, "lower_mark_eV": -5.8, "upper_mark_eV": -4.1}, "Sn 5s": {"electrons_per_atom": 0.6, "centre_eV": -6.75, "lower_mark_eV": -9.6, "upper_mark_eV": -3.7}, "Sn 5p": {"electrons_per_atom": 0.9, "centre_eV": -4.27, "lower_mark_eV": -7.8, "upper_mark_eV": -1.9}, "Te 5s": {"electrons_per_atom": 0.7, "centre_eV": -9.84, "lower_mark_eV": -11.0, "upper_mark_eV": -6.0}, "Te 5p": {"electrons_per_atom": 1.3, "centre_eV": -5.67, "lower_mark_eV": -8.4, "upper_mark_eV": -3.1}, "O 2p": {"electrons_per_atom": 5.1, "centre_eV": -2.27, "lower_mark_eV": -6.4, "upper_mark_eV": -0.4}}, "shares_within_0.3_eV_of_the_valence_band_top_percent": {"O 2p": 98, "the rest": 2}, "shares_within_0.3_eV_of_the_conduction_band_bottom_percent": {"O 2p": 36, "Te 5s": 31, "Sn 5s": 8, "the rest": 24}, "shares_of_the_highest_filled_state_percent": {"O 2p": 98, "the rest": 1}, "shares_of_the_lowest_empty_state_percent": {"O 2p": 34, "Te 5s": 31, "Sn 5s": 9, "the rest": 26}}, "structure": {"cell": {"a": 7.264, "c": 17.749}, "sites": [["Cs", "6c", 0, 0, 0.3751], ["Sn", "3a", 0, 0, 0], ["Te", "9d", 0.5, 0, 0.5], ["O", "18h", 0.1301, 0.8699, 0.1877], ["O", "18h", 0.1363, 0.8637, 0.9369]], "relaxed_in": "r²SCAN", "starting_structure": "a guess, made by putting other elements into another crystal's structure, and relaxing or resizing it with learned potentials"}, "ground_state": {"method": "r²SCAN", "program": "our DFT code", "energy_above_hull_meV_per_atom": 0, "magnetic_order": "none"}, "notes_on_the_results": {"notes": ["The highest energy at which Cs 5p holds most of the states is −5.32 eV, with no empty range between that and the next filled states."]}, "run_times": {"this_property": ["Our DFT code, r²SCAN single point with density of states (18 atoms, 5×5×5 k-mesh, 10×10×10 k-mesh for the density of states): 28 s on 16 vCPUs (Intel Xeon)."]}}